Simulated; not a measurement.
{"series": "Grain boundaries in Ge (diamond): symmetric tilt about [1-10]", "what_changes": "the tilt angle, which is 0° on (001)", "about": "These values are gathered from the members' own records, and the series may have further members that aren't given here. A pair of members is compared in the methods that have both. The methods disagree on it if two put it in opposite orders, each by more than any stated margin, and it's otherwise too close to tell if one is within that margin. Signs are counted likewise. A percentage is null where the mean size is within the margin. Agreement between methods doesn't show that they're right.", "quantities": [{"quantity": "the boundary's energy, in J/m²", "methods_and_checks": [{"for": ["17.9°, Σ83 (119)[1-10] symmetric tilt boundary", "22.8°, Σ51 (117)[1-10] symmetric tilt boundary", "31.6°, Σ27 (115)[1-10] symmetric tilt boundary", "38.9°, Σ9 (114)[1-10] symmetric tilt boundary", "50.5°, Σ11 (113)[1-10] symmetric tilt boundary", "62.4°, Σ67 (337)[1-10] symmetric tilt boundary", "70.5°, Σ3 (112)[1-10] symmetric tilt boundary", "80.6°, Σ43 (335)[1-10] symmetric tilt boundary", "86.6°, Σ17 (223)[1-10] symmetric tilt boundary", "90.6°, Σ99 (557)[1-10] symmetric tilt boundary", "129.5°, Σ11 (332)[1-10] symmetric tilt boundary", "134.0°, Σ59 (553)[1-10] symmetric tilt boundary", "141.1°, Σ9 (221)[1-10] symmetric tilt boundary", "153.5°, Σ19 (331)[1-10] symmetric tilt boundary", "163.9°, Σ51 (551)[1-10] symmetric tilt boundary", "168.5°, Σ99 (771)[1-10] symmetric tilt boundary"], "about": "DFT at 0 K in the DFT code, on the lowest form that a search with potentials found, but for any that was set aside. r²SCAN relaxed it, and HSE06 and PBEsol are single points, scaled to their own bulk volumes. The parted faces keep the boundary's repeat, with no larger reconstruction, and may keep part of the boundary. A larger repeat or a further search may find a weaker cut. Our energies of semiconductors' boundaries have no lab check, as we found no usable measurement in Si or Ge."}, {"for": ["109.5°, Σ3 (111)[1-10] symmetric tilt boundary"], "about": "DFT at 0 K in the DFT code, on the lowest form that a search with potentials found, but for any that was set aside. r²SCAN relaxed it, and HSE06 and PBEsol are single points, scaled to their own bulk volumes. The parted faces keep the boundary's repeat, or a small multiple of it, with no larger reconstruction, and may keep part of the boundary. A larger repeat or a further search may find a weaker cut. Our energies of semiconductors' boundaries have no lab check, as we found no usable measurement in Si or Ge."}], "members": [{"member": "17.9°, Σ83 (119)[1-10] symmetric tilt boundary", "note": "Few or none of the search's random starts led straight to this form, so a lower one may well exist. The grains are distorted even in their middles (an atom's neighbours lie up to 0.21 Å from their places), so the two boundaries interact. ", "r²SCAN": 0.488, "HSE06": 0.467, "PBEsol": 0.407}, {"member": "22.8°, Σ51 (117)[1-10] symmetric tilt boundary", "note": "The grains are distorted even in their middles (an atom's neighbours lie up to 0.15 Å from their places), so the two boundaries interact. ", "r²SCAN": 0.522, "HSE06": 0.509, "PBEsol": 0.435}, {"member": "31.6°, Σ27 (115)[1-10] symmetric tilt boundary", "r²SCAN": 0.435, "HSE06": 0.411, "PBEsol": 0.363}, {"member": "38.9°, Σ9 (114)[1-10] symmetric tilt boundary", "note": "Few or none of the search's random starts led straight to this form, so a lower one may well exist. The grains are distorted even in their middles (an atom's neighbours lie up to 0.34 Å from their places), so the two boundaries interact. 77% of the cell's atoms fit neither grain, so this is a wide layer, perhaps of another phase, whose energy needn't be a sharp boundary's and may depend on the cell.", "r²SCAN": 0.36, "HSE06": 0.336, "PBEsol": 0.296}, {"member": "50.5°, Σ11 (113)[1-10] symmetric tilt boundary", "r²SCAN": 0.406, "HSE06": 0.378, "PBEsol": 0.345}, {"member": "62.4°, Σ67 (337)[1-10] symmetric tilt boundary", "note": "Few or none of the search's random starts led straight to this form, so a lower one may well exist. The grains are distorted even in their middles (an atom's neighbours lie up to 0.17 Å from their places), so the two boundaries interact. ", "r²SCAN": 0.56, "HSE06": 0.52, "PBEsol": 0.483}, {"member": "70.5°, Σ3 (112)[1-10] symmetric tilt boundary", "r²SCAN": 0.376, "HSE06": 0.33, "PBEsol": 0.314}, {"member": "80.6°, Σ43 (335)[1-10] symmetric tilt boundary", "note": "The grains are distorted even in their middles (an atom's neighbours lie up to 0.14 Å from their places), so the two boundaries interact. ", "r²SCAN": 0.34, "HSE06": 0.319, "PBEsol": 0.285}, {"member": "86.6°, Σ17 (223)[1-10] symmetric tilt boundary", "note": "Few or none of the search's random starts led straight to this form, so a lower one may well exist. The grains are distorted even in their middles (an atom's neighbours lie up to 0.21 Å from their places), so the two boundaries interact. ", "r²SCAN": 0.426, "HSE06": 0.391, "PBEsol": 0.363}, {"member": "90.6°, Σ99 (557)[1-10] symmetric tilt boundary", "note": "Few or none of the search's random starts led straight to this form, so a lower one may well exist. The grains are distorted even in their middles (an atom's neighbours lie up to 0.15 Å from their places), so the two boundaries interact. ", "r²SCAN": 0.416, "HSE06": 0.386, "PBEsol": 0.352}, {"member": "109.5°, Σ3 (111)[1-10] symmetric tilt boundary", "note": "On average its cut runs about 3 Å to one side of the boundary's plane, so one face may keep most or all of the boundary.", "r²SCAN": 0.034, "HSE06": 0.036, "PBEsol": 0.029}, {"member": "129.5°, Σ11 (332)[1-10] symmetric tilt boundary", "note": "The grains are distorted even in their middles (an atom's neighbours lie up to 0.19 Å from their places), so the two boundaries interact. ", "r²SCAN": 0.363, "HSE06": 0.363, "PBEsol": 0.304}, {"member": "134.0°, Σ59 (553)[1-10] symmetric tilt boundary", "note": "The grains are distorted even in their middles (an atom's neighbours lie up to 0.13 Å from their places), so the two boundaries interact. ", "r²SCAN": 0.361, "HSE06": 0.356, "PBEsol": 0.306}, {"member": "141.1°, Σ9 (221)[1-10] symmetric tilt boundary", "r²SCAN": 0.194, "HSE06": 0.184, "PBEsol": 0.158}, {"member": "153.5°, Σ19 (331)[1-10] symmetric tilt boundary", "r²SCAN": 0.274, "HSE06": 0.273, "PBEsol": 0.226}, {"member": "163.9°, Σ51 (551)[1-10] symmetric tilt boundary", "note": "On average its cut runs about 3 Å to one side of the boundary's plane, so one face may keep most or all of the boundary.", "r²SCAN": 0.41, "HSE06": 0.409, "PBEsol": 0.348}, {"member": "168.5°, Σ99 (771)[1-10] symmetric tilt boundary", "note": "Few or none of the search's random starts led straight to this form, so a lower one may well exist. The grains are distorted even in their middles (an atom's neighbours lie up to 0.17 Å from their places), so the two boundaries interact. ", "r²SCAN": 0.423, "HSE06": 0.428, "PBEsol": 0.361}], "agreement": {"margin": 0.02, "all methods": {"on_each_member's_sign": {"agree": 17, "disagree": 0}, "on_each_pair's_order": {"agree": 110, "disagree": 0, "too_close_to_tell": 26}}, "HSE06 against r²SCAN": {"on_each_member's_sign": {"agree": 17, "disagree": 0}, "on_each_pair's_order": {"agree": 112, "disagree": 0, "too_close_to_tell": 24}, "mean_difference": -0.0172, "mean_absolute_difference_as_percent_of_the_mean_size": 4.8, "mean_absolute_difference_in_changes_between_members_as_percent_of_their_mean_size": 14.2}, "PBEsol against r²SCAN": {"on_each_member's_sign": {"agree": 17, "disagree": 0}, "on_each_pair's_order": {"agree": 113, "disagree": 0, "too_close_to_tell": 23}, "mean_difference": -0.0596, "mean_absolute_difference_as_percent_of_the_mean_size": 15.9, "mean_absolute_difference_in_changes_between_members_as_percent_of_their_mean_size": 14.5}}}, {"quantity": "the work of separation, in J/m²", "methods_and_checks": [{"for": ["17.9°, Σ83 (119)[1-10] symmetric tilt boundary", "22.8°, Σ51 (117)[1-10] symmetric tilt boundary", "31.6°, Σ27 (115)[1-10] symmetric tilt boundary", "38.9°, Σ9 (114)[1-10] symmetric tilt boundary", "50.5°, Σ11 (113)[1-10] symmetric tilt boundary", "62.4°, Σ67 (337)[1-10] symmetric tilt boundary", "70.5°, Σ3 (112)[1-10] symmetric tilt boundary", "80.6°, Σ43 (335)[1-10] symmetric tilt boundary", "86.6°, Σ17 (223)[1-10] symmetric tilt boundary", "90.6°, Σ99 (557)[1-10] symmetric tilt boundary", "129.5°, Σ11 (332)[1-10] symmetric tilt boundary", "134.0°, Σ59 (553)[1-10] symmetric tilt boundary", "141.1°, Σ9 (221)[1-10] symmetric tilt boundary", "153.5°, Σ19 (331)[1-10] symmetric tilt boundary", "163.9°, Σ51 (551)[1-10] symmetric tilt boundary", "168.5°, Σ99 (771)[1-10] symmetric tilt boundary"], "about": "DFT at 0 K in the DFT code, on the lowest form that a search with potentials found, but for any that was set aside. r²SCAN relaxed it, and HSE06 and PBEsol are single points, scaled to their own bulk volumes. The parted faces keep the boundary's repeat, with no larger reconstruction, and may keep part of the boundary. A larger repeat or a further search may find a weaker cut. Our energies of semiconductors' boundaries have no lab check, as we found no usable measurement in Si or Ge."}, {"for": ["109.5°, Σ3 (111)[1-10] symmetric tilt boundary"], "about": "DFT at 0 K in the DFT code, on the lowest form that a search with potentials found, but for any that was set aside. r²SCAN relaxed it, and HSE06 and PBEsol are single points, scaled to their own bulk volumes. The parted faces keep the boundary's repeat, or a small multiple of it, with no larger reconstruction, and may keep part of the boundary. A larger repeat or a further search may find a weaker cut. Our energies of semiconductors' boundaries have no lab check, as we found no usable measurement in Si or Ge."}], "members": [{"member": "17.9°, Σ83 (119)[1-10] symmetric tilt boundary", "note": "Few or none of the search's random starts led straight to this form, so a lower one may well exist. The grains are distorted even in their middles (an atom's neighbours lie up to 0.21 Å from their places), so the two boundaries interact. ", "r²SCAN": 1.81, "HSE06": 1.75, "PBEsol": 1.64}, {"member": "22.8°, Σ51 (117)[1-10] symmetric tilt boundary", "note": "The grains are distorted even in their middles (an atom's neighbours lie up to 0.15 Å from their places), so the two boundaries interact. ", "r²SCAN": 1.78, "HSE06": 1.74, "PBEsol": 1.62}, {"member": "31.6°, Σ27 (115)[1-10] symmetric tilt boundary", "r²SCAN": 1.81, "HSE06": 1.77, "PBEsol": 1.66}, {"member": "38.9°, Σ9 (114)[1-10] symmetric tilt boundary", "note": "Few or none of the search's random starts led straight to this form, so a lower one may well exist. The grains are distorted even in their middles (an atom's neighbours lie up to 0.34 Å from their places), so the two boundaries interact. 77% of the cell's atoms fit neither grain, so this is a wide layer, perhaps of another phase, whose energy needn't be a sharp boundary's and may depend on the cell.", "r²SCAN": 2.03, "HSE06": 1.99, "PBEsol": 1.85}, {"member": "50.5°, Σ11 (113)[1-10] symmetric tilt boundary", "r²SCAN": 2.06, "HSE06": 2.04, "PBEsol": 1.89}, {"member": "62.4°, Σ67 (337)[1-10] symmetric tilt boundary", "note": "Few or none of the search's random starts led straight to this form, so a lower one may well exist. The grains are distorted even in their middles (an atom's neighbours lie up to 0.17 Å from their places), so the two boundaries interact. ", "r²SCAN": 1.68, "HSE06": 1.62, "PBEsol": 1.53}, {"member": "70.5°, Σ3 (112)[1-10] symmetric tilt boundary", "r²SCAN": 2.02, "HSE06": 1.98, "PBEsol": 1.82}, {"member": "80.6°, Σ43 (335)[1-10] symmetric tilt boundary", "note": "The grains are distorted even in their middles (an atom's neighbours lie up to 0.14 Å from their places), so the two boundaries interact. ", "r²SCAN": 1.99, "HSE06": 1.97, "PBEsol": 1.8}, {"member": "86.6°, Σ17 (223)[1-10] symmetric tilt boundary", "note": "Few or none of the search's random starts led straight to this form, so a lower one may well exist. The grains are distorted even in their middles (an atom's neighbours lie up to 0.21 Å from their places), so the two boundaries interact. ", "r²SCAN": 1.96, "HSE06": 1.93, "PBEsol": 1.8}, {"member": "90.6°, Σ99 (557)[1-10] symmetric tilt boundary", "note": "Few or none of the search's random starts led straight to this form, so a lower one may well exist. The grains are distorted even in their middles (an atom's neighbours lie up to 0.15 Å from their places), so the two boundaries interact. ", "r²SCAN": 2.0, "HSE06": 1.98, "PBEsol": 1.82}, {"member": "109.5°, Σ3 (111)[1-10] symmetric tilt boundary", "note": "On average its cut runs about 3 Å to one side of the boundary's plane, so one face may keep most or all of the boundary.", "r²SCAN": 2.27, "HSE06": 2.16, "PBEsol": 2.06}, {"member": "129.5°, Σ11 (332)[1-10] symmetric tilt boundary", "note": "The grains are distorted even in their middles (an atom's neighbours lie up to 0.19 Å from their places), so the two boundaries interact. ", "r²SCAN": 2.08, "HSE06": 2.1, "PBEsol": 1.89}, {"member": "134.0°, Σ59 (553)[1-10] symmetric tilt boundary", "note": "The grains are distorted even in their middles (an atom's neighbours lie up to 0.13 Å from their places), so the two boundaries interact. ", "r²SCAN": 2.12, "HSE06": 2.1, "PBEsol": 1.91}, {"member": "141.1°, Σ9 (221)[1-10] symmetric tilt boundary", "r²SCAN": 2.35, "HSE06": 2.38, "PBEsol": 2.18}, {"member": "153.5°, Σ19 (331)[1-10] symmetric tilt boundary", "r²SCAN": 2.27, "HSE06": 2.24, "PBEsol": 2.07}, {"member": "163.9°, Σ51 (551)[1-10] symmetric tilt boundary", "note": "On average its cut runs about 3 Å to one side of the boundary's plane, so one face may keep most or all of the boundary.", "r²SCAN": 2.03, "HSE06": 2.01, "PBEsol": 1.82}, {"member": "168.5°, Σ99 (771)[1-10] symmetric tilt boundary", "note": "Few or none of the search's random starts led straight to this form, so a lower one may well exist. The grains are distorted even in their middles (an atom's neighbours lie up to 0.17 Å from their places), so the two boundaries interact. ", "r²SCAN": 2.01, "HSE06": 2.03, "PBEsol": 1.81}], "agreement": {"margin": 0.04, "all methods": {"on_each_member's_sign": {"agree": 17, "disagree": 0}, "on_each_pair's_order": {"agree": 104, "disagree": 0, "too_close_to_tell": 32}}, "HSE06 against r²SCAN": {"on_each_member's_sign": {"agree": 17, "disagree": 0}, "on_each_pair's_order": {"agree": 109, "disagree": 0, "too_close_to_tell": 27}, "mean_difference": -0.0282, "mean_absolute_difference_as_percent_of_the_mean_size": 1.8, "mean_absolute_difference_in_changes_between_members_as_percent_of_their_mean_size": 17.7}, "PBEsol against r²SCAN": {"on_each_member's_sign": {"agree": 17, "disagree": 0}, "on_each_pair's_order": {"agree": 105, "disagree": 0, "too_close_to_tell": 31}, "mean_difference": -0.182, "mean_absolute_difference_as_percent_of_the_mean_size": 9.0, "mean_absolute_difference_in_changes_between_members_as_percent_of_their_mean_size": 12.0}}}, {"quantity": "the excess volume, in Å³/Å²", "methods_and_checks": [{"for": ["17.9°, Σ83 (119)[1-10] symmetric tilt boundary", "22.8°, Σ51 (117)[1-10] symmetric tilt boundary", "31.6°, Σ27 (115)[1-10] symmetric tilt boundary", "38.9°, Σ9 (114)[1-10] symmetric tilt boundary", "50.5°, Σ11 (113)[1-10] symmetric tilt boundary", "62.4°, Σ67 (337)[1-10] symmetric tilt boundary", "70.5°, Σ3 (112)[1-10] symmetric tilt boundary", "80.6°, Σ43 (335)[1-10] symmetric tilt boundary", "86.6°, Σ17 (223)[1-10] symmetric tilt boundary", "90.6°, Σ99 (557)[1-10] symmetric tilt boundary", "129.5°, Σ11 (332)[1-10] symmetric tilt boundary", "134.0°, Σ59 (553)[1-10] symmetric tilt boundary", "141.1°, Σ9 (221)[1-10] symmetric tilt boundary", "153.5°, Σ19 (331)[1-10] symmetric tilt boundary", "163.9°, Σ51 (551)[1-10] symmetric tilt boundary", "168.5°, Σ99 (771)[1-10] symmetric tilt boundary"], "about": "DFT at 0 K in the DFT code, on the lowest form that a search with potentials found, but for any that was set aside. r²SCAN relaxed it, and HSE06 and PBEsol are single points, scaled to their own bulk volumes. The parted faces keep the boundary's repeat, with no larger reconstruction, and may keep part of the boundary. A larger repeat or a further search may find a weaker cut. Our energies of semiconductors' boundaries have no lab check, as we found no usable measurement in Si or Ge."}, {"for": ["109.5°, Σ3 (111)[1-10] symmetric tilt boundary"], "about": "DFT at 0 K in the DFT code, on the lowest form that a search with potentials found, but for any that was set aside. r²SCAN relaxed it, and HSE06 and PBEsol are single points, scaled to their own bulk volumes. The parted faces keep the boundary's repeat, or a small multiple of it, with no larger reconstruction, and may keep part of the boundary. A larger repeat or a further search may find a weaker cut. Our energies of semiconductors' boundaries have no lab check, as we found no usable measurement in Si or Ge."}], "members": [{"member": "17.9°, Σ83 (119)[1-10] symmetric tilt boundary", "note": "Few or none of the search's random starts led straight to this form, so a lower one may well exist. The grains are distorted even in their middles (an atom's neighbours lie up to 0.21 Å from their places), so the two boundaries interact. ", "r²SCAN": 0.18}, {"member": "22.8°, Σ51 (117)[1-10] symmetric tilt boundary", "note": "The grains are distorted even in their middles (an atom's neighbours lie up to 0.15 Å from their places), so the two boundaries interact. ", "r²SCAN": 0.34}, {"member": "31.6°, Σ27 (115)[1-10] symmetric tilt boundary", "r²SCAN": 0.56}, {"member": "38.9°, Σ9 (114)[1-10] symmetric tilt boundary", "note": "Few or none of the search's random starts led straight to this form, so a lower one may well exist. The grains are distorted even in their middles (an atom's neighbours lie up to 0.34 Å from their places), so the two boundaries interact. 77% of the cell's atoms fit neither grain, so this is a wide layer, perhaps of another phase, whose energy needn't be a sharp boundary's and may depend on the cell.", "r²SCAN": 0.37}, {"member": "50.5°, Σ11 (113)[1-10] symmetric tilt boundary", "r²SCAN": 0.55}, {"member": "62.4°, Σ67 (337)[1-10] symmetric tilt boundary", "note": "Few or none of the search's random starts led straight to this form, so a lower one may well exist. The grains are distorted even in their middles (an atom's neighbours lie up to 0.17 Å from their places), so the two boundaries interact. ", "r²SCAN": 0.42}, {"member": "70.5°, Σ3 (112)[1-10] symmetric tilt boundary", "r²SCAN": 0.42}, {"member": "80.6°, Σ43 (335)[1-10] symmetric tilt boundary", "note": "The grains are distorted even in their middles (an atom's neighbours lie up to 0.14 Å from their places), so the two boundaries interact. ", "r²SCAN": 0.32}, {"member": "86.6°, Σ17 (223)[1-10] symmetric tilt boundary", "note": "Few or none of the search's random starts led straight to this form, so a lower one may well exist. The grains are distorted even in their middles (an atom's neighbours lie up to 0.21 Å from their places), so the two boundaries interact. ", "r²SCAN": 0.24}, {"member": "90.6°, Σ99 (557)[1-10] symmetric tilt boundary", "note": "Few or none of the search's random starts led straight to this form, so a lower one may well exist. The grains are distorted even in their middles (an atom's neighbours lie up to 0.15 Å from their places), so the two boundaries interact. ", "r²SCAN": 0.26}, {"member": "109.5°, Σ3 (111)[1-10] symmetric tilt boundary", "note": "On average its cut runs about 3 Å to one side of the boundary's plane, so one face may keep most or all of the boundary.", "r²SCAN": 0.01}, {"member": "129.5°, Σ11 (332)[1-10] symmetric tilt boundary", "note": "The grains are distorted even in their middles (an atom's neighbours lie up to 0.19 Å from their places), so the two boundaries interact. ", "r²SCAN": 0.04}, {"member": "134.0°, Σ59 (553)[1-10] symmetric tilt boundary", "note": "The grains are distorted even in their middles (an atom's neighbours lie up to 0.13 Å from their places), so the two boundaries interact. ", "r²SCAN": 0.07}, {"member": "141.1°, Σ9 (221)[1-10] symmetric tilt boundary", "r²SCAN": 0.08}, {"member": "153.5°, Σ19 (331)[1-10] symmetric tilt boundary", "r²SCAN": 0.04}, {"member": "163.9°, Σ51 (551)[1-10] symmetric tilt boundary", "note": "On average its cut runs about 3 Å to one side of the boundary's plane, so one face may keep most or all of the boundary.", "r²SCAN": 0.04}, {"member": "168.5°, Σ99 (771)[1-10] symmetric tilt boundary", "note": "Few or none of the search's random starts led straight to this form, so a lower one may well exist. The grains are distorted even in their middles (an atom's neighbours lie up to 0.17 Å from their places), so the two boundaries interact. ", "r²SCAN": 0.03}]}]}